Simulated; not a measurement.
{"series": "Vacancies, alone or with a guest, diffusing along the (10-11) twin boundary of TaN (WC type)", "what_changes": "the moving element", "about": "These values are gathered from the members' own records, and the series may have further members that aren't given here. A pair of members is compared in the methods that have both. The methods disagree on it if two put it in opposite orders, each by more than any stated margin, and it's otherwise too close to tell if one is within that margin. Signs are counted likewise. A percentage is null where the mean size is within the margin. Agreement between methods doesn't show that they're right.", "quantities": [{"quantity": "migration barrier in the easiest direction, in eV", "methods_and_checks": [{"for": ["C in place of N, with one N vacancy", "the N vacancy", "O in place of N, with one N vacancy", "F in place of N, with one N vacancy", "Al in place of Ta, with one Ta vacancy", "Si in place of Ta, with one Ta vacancy", "Cl in place of N, with one N vacancy", "Cu in place of Ta, with one Ta vacancy", "Ru in place of Ta, with one Ta vacancy", "the Ta vacancy", "W in place of Ta, with one Ta vacancy"], "about": "r²SCAN forms and saddles in the DFT code, from a learned potential's search, with the other methods as single points on those structures, scaled to their own lattices. They're at 0 K, with one defect in a small periodic cell. Each migration barrier counts from the lowest state in its own cell, so a boundary that binds the mover can have a higher one than the crystal and still carry more. A migration barrier leaves out the cost of forming the defect. No antisites were sought. Too few measurements could be compared to pass or fail our migration barriers in conducting compounds. The mean error of r²SCAN was 1.56 eV for 3 loosely measured activation energies of guests in films of TiN (205% of their size, with all of ours too high). Such measurements disagree widely, and a film may have open gaps between its grains."}, {"for": ["Co in place of Ta, with one Ta vacancy"], "about": "r²SCAN forms and saddles in the DFT code, from a learned potential's search, with the other methods as single points on those structures, scaled to their own lattices. They're at 0 K, with one defect in a small periodic cell. Each migration barrier counts from the lowest state in its own cell, so a boundary that binds the mover can have a higher one than the crystal and still carry more. A migration barrier leaves out the cost of forming the defect. No antisites were sought. Too few measurements could be compared to pass or fail our migration barriers in conducting compounds. The mean error of r²SCAN was 1.56 eV for 3 loosely measured activation energies of guests in films of TiN (205% of their size, with all of ours too high). Such measurements disagree widely, and a film may have open gaps between its grains."}], "members": [{"member": "C in place of N, with one N vacancy", "r²SCAN": 3.0, "PBEsol": 2.73, "RPBE": 2.6}, {"member": "the N vacancy", "r²SCAN": 2.07, "PBEsol": 1.89, "RPBE": 1.85}, {"member": "O in place of N, with one N vacancy", "r²SCAN": 2.97, "PBEsol": 2.68, "RPBE": 2.5}, {"member": "F in place of N, with one N vacancy", "r²SCAN": 2.69, "PBEsol": 2.49, "RPBE": 2.37}, {"member": "Al in place of Ta, with one Ta vacancy", "r²SCAN": 2.74, "PBEsol": 2.76, "RPBE": 2.54}, {"member": "Si in place of Ta, with one Ta vacancy", "r²SCAN": 3.24, "PBEsol": 2.75, "RPBE": 3.06}, {"member": "Cl in place of N, with one N vacancy", "r²SCAN": 3.22, "PBEsol": 3.02, "RPBE": 2.81}, {"member": "Co in place of Ta, with one Ta vacancy", "r²SCAN": 2.48, "PBEsol": 2.29, "RPBE": 2.23}, {"member": "Cu in place of Ta, with one Ta vacancy", "r²SCAN": 2.81, "PBEsol": 2.51, "RPBE": 2.64}, {"member": "Ru in place of Ta, with one Ta vacancy", "r²SCAN": 2.27, "PBEsol": 2.16, "RPBE": 2.07}, {"member": "the Ta vacancy", "r²SCAN": 2.22, "PBEsol": 2.08, "RPBE": 2.0}, {"member": "W in place of Ta, with one Ta vacancy", "note": "For W in place of Ta, with one Ta vacancy, at the boundary: the final single point at its highest point along [1-210] is magnetic, which lowers it by 0.12 eV in r²SCAN, and it wasn't relaxed in that state.", "r²SCAN": 3.08, "PBEsol": 2.83, "RPBE": 2.98}], "agreement": {"margin": 0.05, "PBEsol against r²SCAN": {"on_each_member's_sign": {"agree": 12, "disagree": 0}, "on_each_pair's_order": {"agree": 55, "disagree": 3, "too_close_to_tell": 8}, "mean_difference": -0.217, "mean_absolute_difference_as_percent_of_the_mean_size": 8.1, "mean_absolute_difference_in_changes_between_members_as_percent_of_their_mean_size": 29.0}, "RPBE against r²SCAN": {"on_each_member's_sign": {"agree": 12, "disagree": 0}, "on_each_pair's_order": {"agree": 58, "disagree": 2, "too_close_to_tell": 6}, "mean_difference": -0.262, "mean_absolute_difference_as_percent_of_the_mean_size": 9.6, "mean_absolute_difference_in_changes_between_members_as_percent_of_their_mean_size": 27.4}}}, {"quantity": "segregation energy of the lowest state, in eV (negative where it's bound)", "methods_and_checks": [{"for": ["C in place of N, with one N vacancy", "the N vacancy", "Cl in place of N, with one N vacancy", "the Ta vacancy", "W in place of Ta, with one Ta vacancy"], "about": "r²SCAN forms and saddles in the DFT code, from a learned potential's search, with the other methods as single points on those structures, scaled to their own lattices. They're at 0 K, with one defect in a small periodic cell. Each migration barrier counts from the lowest state in its own cell, so a boundary that binds the mover can have a higher one than the crystal and still carry more. A migration barrier leaves out the cost of forming the defect. No antisites were sought. Too few measurements could be compared to pass or fail our migration barriers in conducting compounds. The mean error of r²SCAN was 1.56 eV for 3 loosely measured activation energies of guests in films of TiN (205% of their size, with all of ours too high). Such measurements disagree widely, and a film may have open gaps between its grains."}, {"for": ["O in place of N, with one N vacancy", "F in place of N, with one N vacancy", "Al in place of Ta, with one Ta vacancy", "Si in place of Ta, with one Ta vacancy", "Cu in place of Ta, with one Ta vacancy", "Ru in place of Ta, with one Ta vacancy"], "about": "r²SCAN forms and saddles in the DFT code, from a learned potential's search, with the other methods as single points on those structures, scaled to their own lattices. They're at 0 K, with one defect in a small periodic cell. Each migration barrier counts from the lowest state in its own cell, so a boundary that binds the mover can have a higher one than the crystal and still carry more. A migration barrier leaves out the cost of forming the defect. No antisites were sought. Too few measurements could be compared to pass or fail our migration barriers in conducting compounds. The mean error of r²SCAN was 1.56 eV for 3 loosely measured activation energies of guests in films of TiN (205% of their size, with all of ours too high). Such measurements disagree widely, and a film may have open gaps between its grains. The perfect crystal's energy, from which a segregation energy counts, is corrected to a cell of 432 sites, by r²SCAN's change there, in every method. "}, {"for": ["Co in place of Ta, with one Ta vacancy"], "about": "r²SCAN forms and saddles in the DFT code, from a learned potential's search, with the other methods as single points on those structures, scaled to their own lattices. They're at 0 K, with one defect in a small periodic cell. Each migration barrier counts from the lowest state in its own cell, so a boundary that binds the mover can have a higher one than the crystal and still carry more. A migration barrier leaves out the cost of forming the defect. No antisites were sought. Too few measurements could be compared to pass or fail our migration barriers in conducting compounds. The mean error of r²SCAN was 1.56 eV for 3 loosely measured activation energies of guests in films of TiN (205% of their size, with all of ours too high). Such measurements disagree widely, and a film may have open gaps between its grains."}], "members": [{"member": "C in place of N, with one N vacancy", "r²SCAN": -1.17, "PBEsol": -1.29, "RPBE": -1.07}, {"member": "the N vacancy", "r²SCAN": -1.36, "PBEsol": -1.36, "RPBE": -1.23}, {"member": "O in place of N, with one N vacancy", "r²SCAN": -2.06, "PBEsol": -2.03, "RPBE": -1.87}, {"member": "F in place of N, with one N vacancy", "r²SCAN": -3.14, "PBEsol": -3.12, "RPBE": -2.86}, {"member": "Al in place of Ta, with one Ta vacancy", "note": "For Al in place of Ta, with one Ta vacancy, in the perfect crystal: the final single point at its lowest form is magnetic, which lowers it by 0.06 eV in r²SCAN, and it wasn't relaxed in that state. For Al in place of Ta, with one Ta vacancy, in the perfect crystal: the final single point at its highest point in any direction is magnetic, which lowers it by 0.09 eV in r²SCAN, and it wasn't relaxed in that state.", "r²SCAN": -1.81, "PBEsol": -1.74, "RPBE": -1.69}, {"member": "Si in place of Ta, with one Ta vacancy", "note": "For Si in place of Ta, with one Ta vacancy, in the perfect crystal: the final single point at its highest point in any direction is magnetic, which lowers it by 0.07 eV in r²SCAN, and it wasn't relaxed in that state.", "r²SCAN": -1.85, "PBEsol": -1.73, "RPBE": -1.77}, {"member": "Cl in place of N, with one N vacancy", "note": "For Cl in place of N, with one N vacancy, in the perfect crystal: the final single point at its lowest form is magnetic, which lowers it by 0.13 eV in r²SCAN, and it wasn't relaxed in that state.", "r²SCAN": -2.65, "PBEsol": -2.62, "RPBE": -2.46}, {"member": "Co in place of Ta, with one Ta vacancy", "r²SCAN": -1.63}, {"member": "Cu in place of Ta, with one Ta vacancy", "note": "For Cu in place of Ta, with one Ta vacancy, in the perfect crystal: the final single point at its highest point in any direction is magnetic, which lowers it by 0.07 eV in r²SCAN, and it wasn't relaxed in that state.", "r²SCAN": -1.66, "PBEsol": -1.62, "RPBE": -1.62}, {"member": "Ru in place of Ta, with one Ta vacancy", "note": "For Ru in place of Ta, with one Ta vacancy, in the perfect crystal: the final single point at its highest point in any direction is magnetic, which lowers it by 0.06 eV in r²SCAN, and it wasn't relaxed in that state.", "r²SCAN": -0.75, "PBEsol": -0.66, "RPBE": -0.44}, {"member": "the Ta vacancy", "r²SCAN": -1.08, "PBEsol": -1.03}, {"member": "W in place of Ta, with one Ta vacancy", "note": "For W in place of Ta, with one Ta vacancy, at the boundary: the final single point at its highest point along [1-210] is magnetic, which lowers it by 0.12 eV in r²SCAN, and it wasn't relaxed in that state. For W in place of Ta, with one Ta vacancy, in the perfect crystal: the final single point at its highest point in any direction is magnetic, which lowers it by 0.08 eV in r²SCAN, and it wasn't relaxed in that state.", "r²SCAN": -1.15, "RPBE": -1.13}]}, {"quantity": "migration barrier in the easiest direction less the perfect crystal's, in eV", "methods_and_checks": [{"for": ["C in place of N, with one N vacancy", "the N vacancy", "O in place of N, with one N vacancy", "F in place of N, with one N vacancy", "Al in place of Ta, with one Ta vacancy", "Si in place of Ta, with one Ta vacancy", "Cl in place of N, with one N vacancy", "Cu in place of Ta, with one Ta vacancy", "Ru in place of Ta, with one Ta vacancy", "the Ta vacancy", "W in place of Ta, with one Ta vacancy"], "about": "r²SCAN forms and saddles in the DFT code, from a learned potential's search, with the other methods as single points on those structures, scaled to their own lattices. They're at 0 K, with one defect in a small periodic cell. Each migration barrier counts from the lowest state in its own cell, so a boundary that binds the mover can have a higher one than the crystal and still carry more. A migration barrier leaves out the cost of forming the defect. No antisites were sought. Too few measurements could be compared to pass or fail our migration barriers in conducting compounds. The mean error of r²SCAN was 1.56 eV for 3 loosely measured activation energies of guests in films of TiN (205% of their size, with all of ours too high). Such measurements disagree widely, and a film may have open gaps between its grains."}, {"for": ["Co in place of Ta, with one Ta vacancy"], "about": "r²SCAN forms and saddles in the DFT code, from a learned potential's search, with the other methods as single points on those structures, scaled to their own lattices. They're at 0 K, with one defect in a small periodic cell. Each migration barrier counts from the lowest state in its own cell, so a boundary that binds the mover can have a higher one than the crystal and still carry more. A migration barrier leaves out the cost of forming the defect. No antisites were sought. Too few measurements could be compared to pass or fail our migration barriers in conducting compounds. The mean error of r²SCAN was 1.56 eV for 3 loosely measured activation energies of guests in films of TiN (205% of their size, with all of ours too high). Such measurements disagree widely, and a film may have open gaps between its grains."}], "members": [{"member": "C in place of N, with one N vacancy", "r²SCAN": -1.55, "PBEsol": -1.35, "RPBE": -1.38}, {"member": "the N vacancy", "r²SCAN": -2.24, "PBEsol": -2.01, "RPBE": -1.92}, {"member": "O in place of N, with one N vacancy", "r²SCAN": -1.1, "PBEsol": -0.98, "RPBE": -1.02}, {"member": "F in place of N, with one N vacancy"}, {"member": "Al in place of Ta, with one Ta vacancy", "note": "For Al in place of Ta, with one Ta vacancy, in the perfect crystal: the final single point at its lowest form is magnetic, which lowers it by 0.06 eV in r²SCAN, and it wasn't relaxed in that state. For Al in place of Ta, with one Ta vacancy, in the perfect crystal: the final single point at its highest point in any direction is magnetic, which lowers it by 0.09 eV in r²SCAN, and it wasn't relaxed in that state.", "r²SCAN": -0.65, "PBEsol": -0.63, "RPBE": -0.62}, {"member": "Si in place of Ta, with one Ta vacancy", "note": "For Si in place of Ta, with one Ta vacancy, in the perfect crystal: the final single point at its highest point in any direction is magnetic, which lowers it by 0.07 eV in r²SCAN, and it wasn't relaxed in that state.", "r²SCAN": -0.54, "PBEsol": -0.88, "RPBE": -0.27}, {"member": "Cl in place of N, with one N vacancy", "note": "For Cl in place of N, with one N vacancy, in the perfect crystal: the final single point at its lowest form is magnetic, which lowers it by 0.13 eV in r²SCAN, and it wasn't relaxed in that state.", "r²SCAN": -1.02, "PBEsol": -0.72, "RPBE": -0.83}, {"member": "Co in place of Ta, with one Ta vacancy", "r²SCAN": -0.52}, {"member": "Cu in place of Ta, with one Ta vacancy", "note": "For Cu in place of Ta, with one Ta vacancy, in the perfect crystal: the final single point at its highest point in any direction is magnetic, which lowers it by 0.07 eV in r²SCAN, and it wasn't relaxed in that state.", "r²SCAN": -0.16, "PBEsol": -0.61, "RPBE": -0.25}, {"member": "Ru in place of Ta, with one Ta vacancy", "note": "For Ru in place of Ta, with one Ta vacancy, in the perfect crystal: the final single point at its highest point in any direction is magnetic, which lowers it by 0.06 eV in r²SCAN, and it wasn't relaxed in that state.", "r²SCAN": -1.3, "PBEsol": -1.73, "RPBE": -1.53}, {"member": "the Ta vacancy", "r²SCAN": 0.16, "PBEsol": 0.2, "RPBE": 0.29}, {"member": "W in place of Ta, with one Ta vacancy", "note": "For W in place of Ta, with one Ta vacancy, at the boundary: the final single point at its highest point along [1-210] is magnetic, which lowers it by 0.12 eV in r²SCAN, and it wasn't relaxed in that state. For W in place of Ta, with one Ta vacancy, in the perfect crystal: the final single point at its highest point in any direction is magnetic, which lowers it by 0.08 eV in r²SCAN, and it wasn't relaxed in that state.", "r²SCAN": -0.82, "PBEsol": -1.05, "RPBE": -0.68}]}, {"quantity": "activation energy of that mover's dilute flux in the easiest direction less the perfect crystal's, in eV (with the segregation energy counted)", "methods_and_checks": [{"for": ["C in place of N, with one N vacancy", "the N vacancy", "Cl in place of N, with one N vacancy", "the Ta vacancy", "W in place of Ta, with one Ta vacancy"], "about": "r²SCAN forms and saddles in the DFT code, from a learned potential's search, with the other methods as single points on those structures, scaled to their own lattices. They're at 0 K, with one defect in a small periodic cell. Each migration barrier counts from the lowest state in its own cell, so a boundary that binds the mover can have a higher one than the crystal and still carry more. A migration barrier leaves out the cost of forming the defect. No antisites were sought. Too few measurements could be compared to pass or fail our migration barriers in conducting compounds. The mean error of r²SCAN was 1.56 eV for 3 loosely measured activation energies of guests in films of TiN (205% of their size, with all of ours too high). Such measurements disagree widely, and a film may have open gaps between its grains."}, {"for": ["O in place of N, with one N vacancy", "F in place of N, with one N vacancy", "Al in place of Ta, with one Ta vacancy", "Si in place of Ta, with one Ta vacancy", "Cu in place of Ta, with one Ta vacancy", "Ru in place of Ta, with one Ta vacancy"], "about": "r²SCAN forms and saddles in the DFT code, from a learned potential's search, with the other methods as single points on those structures, scaled to their own lattices. They're at 0 K, with one defect in a small periodic cell. Each migration barrier counts from the lowest state in its own cell, so a boundary that binds the mover can have a higher one than the crystal and still carry more. A migration barrier leaves out the cost of forming the defect. No antisites were sought. Too few measurements could be compared to pass or fail our migration barriers in conducting compounds. The mean error of r²SCAN was 1.56 eV for 3 loosely measured activation energies of guests in films of TiN (205% of their size, with all of ours too high). Such measurements disagree widely, and a film may have open gaps between its grains. The perfect crystal's energy, from which a segregation energy counts, is corrected to a cell of 432 sites, by r²SCAN's change there, in every method. "}, {"for": ["Co in place of Ta, with one Ta vacancy"], "about": "r²SCAN forms and saddles in the DFT code, from a learned potential's search, with the other methods as single points on those structures, scaled to their own lattices. They're at 0 K, with one defect in a small periodic cell. Each migration barrier counts from the lowest state in its own cell, so a boundary that binds the mover can have a higher one than the crystal and still carry more. A migration barrier leaves out the cost of forming the defect. No antisites were sought. Too few measurements could be compared to pass or fail our migration barriers in conducting compounds. The mean error of r²SCAN was 1.56 eV for 3 loosely measured activation energies of guests in films of TiN (205% of their size, with all of ours too high). Such measurements disagree widely, and a film may have open gaps between its grains."}], "members": [{"member": "C in place of N, with one N vacancy", "r²SCAN": -2.72, "PBEsol": -2.64, "RPBE": -2.45}, {"member": "the N vacancy", "r²SCAN": -3.6, "PBEsol": -3.37, "RPBE": -3.14}, {"member": "O in place of N, with one N vacancy", "r²SCAN": -3.17, "PBEsol": -3.01, "RPBE": -2.89}, {"member": "F in place of N, with one N vacancy", "r²SCAN": -4.36, "PBEsol": -4.16, "RPBE": -3.91}, {"member": "Al in place of Ta, with one Ta vacancy", "note": "For Al in place of Ta, with one Ta vacancy, in the perfect crystal: the final single point at its lowest form is magnetic, which lowers it by 0.06 eV in r²SCAN, and it wasn't relaxed in that state. For Al in place of Ta, with one Ta vacancy, in the perfect crystal: the final single point at its highest point in any direction is magnetic, which lowers it by 0.09 eV in r²SCAN, and it wasn't relaxed in that state.", "r²SCAN": -2.47, "PBEsol": -2.37, "RPBE": -2.31}, {"member": "Si in place of Ta, with one Ta vacancy", "note": "For Si in place of Ta, with one Ta vacancy, in the perfect crystal: the final single point at its highest point in any direction is magnetic, which lowers it by 0.07 eV in r²SCAN, and it wasn't relaxed in that state.", "r²SCAN": -2.39, "PBEsol": -2.62, "RPBE": -2.04}, {"member": "Cl in place of N, with one N vacancy", "note": "For Cl in place of N, with one N vacancy, in the perfect crystal: the final single point at its lowest form is magnetic, which lowers it by 0.13 eV in r²SCAN, and it wasn't relaxed in that state.", "r²SCAN": -3.67, "PBEsol": -3.34, "RPBE": -3.29}, {"member": "Co in place of Ta, with one Ta vacancy", "r²SCAN": -2.15}, {"member": "Cu in place of Ta, with one Ta vacancy", "note": "For Cu in place of Ta, with one Ta vacancy, in the perfect crystal: the final single point at its highest point in any direction is magnetic, which lowers it by 0.07 eV in r²SCAN, and it wasn't relaxed in that state.", "r²SCAN": -1.82, "PBEsol": -2.24, "RPBE": -1.88}, {"member": "Ru in place of Ta, with one Ta vacancy", "note": "For Ru in place of Ta, with one Ta vacancy, in the perfect crystal: the final single point at its highest point in any direction is magnetic, which lowers it by 0.06 eV in r²SCAN, and it wasn't relaxed in that state.", "r²SCAN": -2.05, "PBEsol": -2.39, "RPBE": -1.97}, {"member": "the Ta vacancy", "r²SCAN": -0.91, "PBEsol": -0.82, "RPBE": -0.77}, {"member": "W in place of Ta, with one Ta vacancy", "note": "For W in place of Ta, with one Ta vacancy, at the boundary: the final single point at its highest point along [1-210] is magnetic, which lowers it by 0.12 eV in r²SCAN, and it wasn't relaxed in that state. For W in place of Ta, with one Ta vacancy, in the perfect crystal: the final single point at its highest point in any direction is magnetic, which lowers it by 0.08 eV in r²SCAN, and it wasn't relaxed in that state.", "r²SCAN": -1.97, "PBEsol": -2.12, "RPBE": -1.81}], "agreement": {"margin": 0.05, "all methods": {"on_each_member's_sign": {"agree": 11, "disagree": 0}, "on_each_pair's_order": {"agree": 50, "disagree": 2, "too_close_to_tell": 3}}, "PBEsol against r²SCAN": {"on_each_member's_sign": {"agree": 11, "disagree": 0}, "on_each_pair's_order": {"agree": 50, "disagree": 2, "too_close_to_tell": 3}, "mean_difference": 0.00455, "mean_absolute_difference_as_percent_of_the_mean_size": 8.0, "mean_absolute_difference_in_changes_between_members_as_percent_of_their_mean_size": 24.8}, "RPBE against r²SCAN": {"on_each_member's_sign": {"agree": 11, "disagree": 0}, "on_each_pair's_order": {"agree": 54, "disagree": 1}, "mean_difference": 0.243, "mean_absolute_difference_as_percent_of_the_mean_size": 9.6, "mean_absolute_difference_in_changes_between_members_as_percent_of_their_mean_size": 16.5}}}]}